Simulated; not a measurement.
{"subject": "Diffusion of F along the coincidence interface of Cu(111) with N-terminated WC-type TaN(0001)", "series": ["Solutes and the host's own atoms diffusing along the coincidence interface of Cu(111) with N-terminated WC-type TaN(0001), in which the moving element changes", "Diffusion of F along interfaces of Cu (fcc), in which the liner or cap changes"], "method": "Plane-wave PAW r²SCAN, at a cutoff of 570 eV, with no spin–orbit coupling, zero-point energy, tunnelling or entropy. The periodic cell has 147 sites and one defect, 8.8 Å from its images. Its size is fixed, as are the atoms at its second interface, 14.0 Å away through the Cu and 9.9 Å on the other side. The perfect crystal's cell has 108 sites, and meshes that are about as dense. A learned potential proposed the defect's forms and the hops between them, some of several atoms at once, from 4.5 Å into the Cu, where heights are negative, to 1.0 Å beyond the interface. The guest wasn't tried on the sites of the TaN or inside that, where it may lie lower. An optimiser of ours then relaxed on r²SCAN's forces the forms that might be lowest, and the forms and saddles of the lowest routes, aiming at 0.03 eV/Å, on 6 k-points and with a Gaussian smearing of 0.25 eV. Those runs had no spin. It passed by those of the host's hops that the potential, corrected by the case's DFT results, put about 0.3 eV or more under their route's top. Hops in which atoms pass from site to site in a ring round the cell were left out. Each relaxed hop was traced from end to end, in steps that move no atom by more than about 1 Å, so a short one may have no points but its ends and its top. No frequencies were calculated. Each energy is a single point on 35 k-points, with a search for lower electronic states, extrapolated from a smearing of 0.15 eV. There the program solves a few k-points and interpolates to the rest, and the search's trials take a coarser mesh. The other methods are such single points on r²SCAN's deciding structures, on 35 k-points, scaled to their own volume of Cu: PBEsol (510 eV, lengths × 0.9964) and RPBE (510 eV, lengths × 1.0269). Lengths, charges and moments are r²SCAN's. A route is a chain of hops that carries F on without end, at least partly along the named direction, and its migration barrier is its highest point over that defect's lowest form. A guest and its vacancy or extra atom travel together, within about half the cell's width, so routes on which they part are left out. Each activation energy counts from the lowest state in its own cell, so where the interface binds the mover it can have a higher one than the crystal and still carry more. An activation energy adds the cost of forming that defect from the lowest state of F in the same cell, with the host's atoms taken from or given to the perfect crystal.", "known_errors": "In random cases without a gap, a second search, twice as hard and on another potential, changed the easiest direction's value by 0.03 eV on average (2% of the mean value), and by over 0.1 eV in 4 of 32, and the other direction's by 0.02 eV on average (1% of the mean value), and by over 0.1 eV in 3 of 32. In tests, mostly of metals' grain boundaries, a new search in a cell of about twice the area changed the easiest direction's value by 0.15 eV on average (8% of the mean value), and by over 0.1 eV in 7 of 12, and the other direction's by 0.13 eV on average (6% of the mean value), and by over 0.1 eV in 3 of 11. One ordered boundary or interface at 0 K isn't a real one, which is more disordered and has many routes.", "lab_check": "This sort missed its lab check, of activation energies along wires' interfaces. Differences between liners or caps were off by 0.39 eV, or 128% of their measured size. Real liners and caps are often amorphous, and ours are crystals.", "clean_interface": {"method": "r²SCAN", "surface_cells_of_wire_and_partner": [4, 3], "angle_between_their_shortest_lattice_vectors_deg": 30.0, "wire_strain_percent": 0, "partner_principal_strains_percent": [-0.6, -0.6], "wire_thickness_A": 14.0, "partner_thickness_A": 9.9, "wire_atoms_in_a_full_layer": 12, "wire_atoms_added_at_the_interface": 0, "wires_outer_layers": [{"atoms": 12, "spacing_from_the_partners_first_layer_A": 1.65}], "pairs_across_the_interface": {"Cu-N": {"shortest_A": 1.88, "within_2.44_A": {"pairs_per_nm2": 31.6, "mean_A": 2.1}}, "Cu-Ta": {"shortest_A": 2.92, "within_3.62_A": {"pairs_per_nm2": 40.6, "mean_A": 3.34}}}, "work_of_parting_one_layer_within_the_wire_J_m2": 3.32, "found_by": "learned potentials' searches over translations and the number of the wire's atoms, with the lowest forms relaxed in r²SCAN. The orientation and termination were chosen, and the interface was kept sharp."}, "in_the_perfect_crystal": [{"defect": "F on a site", "searched": {"PET-MAD": {"starts": 5, "forms": 1}, "r²SCAN": {"forms": 1}}, "forms": [{"form": "A", "F": {"neighbours_A": {"Cu": [2.23, 2.36, 2.4, 2.41, 2.45, 2.55, 2.61, 2.7, 2.73, 2.75, 2.78, 2.89]}, "next_atom_beyond_those_A": 3.32, "Voronoi_volume_A3": 11.7, "from_the_nearest_Cu_site_A": 0.36, "Bader_charge_e": -0.75}, "over_the_lowest_form_eV": {"r²SCAN": 0.0}}], "lowest_form_over_the_lowest_state_of_F_here_eV": {"r²SCAN": 0.0, "PBEsol": 0.0, "RPBE": 0.0}}, {"defect": "F in place of Cu, with one Cu vacancy", "searched": {"PET-MAD": {"starts": 20, "forms": 7, "paths": 67}, "r²SCAN": {"forms": 2, "paths": 1, "further_tops_looked_at": 2}}, "forms": [{"form": "A", "F": {"neighbours_A": {"Cu": [2.17, 2.17, 2.18, 2.18]}, "next_atom_beyond_those_A": 2.86, "Voronoi_volume_A3": 13.8, "from_the_nearest_Cu_site_A": 1.26, "Bader_charge_e": -0.76}, "emptiest_Cu_site_before_it_was_emptied": {"neighbours_A": {"Cu": [2.53, 2.53, 2.53, 2.53, 2.53, 2.53, 2.53, 2.53, 2.53, 2.53, 2.53, 2.53]}, "next_atom_beyond_those_A": 3.58, "Voronoi_volume_A3": 11.4}, "nearest_atom_to_that_site_now_A": 1.27, "F_to_that_A": 1.27, "over_the_lowest_form_eV": {"r²SCAN": 0.0}}, {"form": "B", "F": {"neighbours_A": {"Cu": [2.22, 2.24, 2.35, 2.46, 2.48, 2.57, 2.65, 2.69, 2.7]}, "next_atom_beyond_those_A": 2.8, "Voronoi_volume_A3": 11.7, "from_the_nearest_Cu_site_A": 0.42, "Bader_charge_e": -0.76}, "emptiest_Cu_site_before_it_was_emptied": {"neighbours_A": {"Cu": [2.53, 2.53, 2.53, 2.53, 2.53, 2.53, 2.53, 2.53, 2.53, 2.53, 2.53, 2.53]}, "next_atom_beyond_those_A": 3.58, "Voronoi_volume_A3": 11.4}, "nearest_atom_to_that_site_now_A": 2.46, "F_to_that_A": 4.62, "over_the_lowest_form_eV": {"r²SCAN": 0.69}}], "lowest_form_over_the_lowest_state_of_F_here_eV": {"r²SCAN": 0.45, "PBEsol": 0.59, "RPBE": 0.4}, "main_hops": [{"hop": 1, "between_forms": ["A", "B"], "atoms_that_move_A": [["Cu", 2.44], ["F", 1.36]], "F_at_the_top": {"neighbours_A": {"Cu": [2.08, 2.16, 2.25, 2.45, 2.47, 2.63]}, "next_atom_beyond_those_A": 2.83, "Voronoi_volume_A3": 12.4, "Bader_charge_e": -0.76}, "top_over_its_two_ends_eV": {"r²SCAN": [1.04, 0.35]}, "top_over_the_lowest_form_eV": {"r²SCAN": 1.04}}], "lowest_route_in_any_direction": {"hops_in_a_repeat": 6, "repeat_A": 2.53, "highest_hop": 1, "migration_barrier_eV": {"r²SCAN": 1.04, "PBEsol": 1.06, "RPBE": 0.91}}}, {"defect": "F as an interstitial", "searched": {"PET-MAD": {"starts": 23, "forms": 2, "paths": 8}, "r²SCAN": {"forms": 2, "paths": 1}}, "forms": [{"form": "A", "F": {"neighbours_A": {"Cu": [2.05, 2.06, 2.06, 2.06, 2.06, 2.06]}, "next_atom_beyond_those_A": 3.12, "Voronoi_volume_A3": 8.6, "Bader_charge_e": -0.8}, "over_the_lowest_form_eV": {"r²SCAN": 0.0}}, {"form": "B", "F": {"neighbours_A": {"Cu": [1.92, 1.92, 1.93, 1.93]}, "next_atom_beyond_those_A": 2.99, "Voronoi_volume_A3": 9.8, "Bader_charge_e": -0.76}, "over_the_lowest_form_eV": {"r²SCAN": 0.01}}], "lowest_form_over_the_lowest_state_of_F_here_eV": {"r²SCAN": 0.9, "PBEsol": 1.0, "RPBE": 0.87}, "main_hops": [{"hop": 1, "between_forms": ["B", "A"], "atoms_that_move_A": [["F", 1.56]], "F_at_the_top": {"neighbours_A": {"Cu": [1.91, 1.92, 1.92]}, "next_atom_beyond_those_A": 2.33, "Voronoi_volume_A3": 9.3, "Bader_charge_e": -0.78}, "top_over_its_two_ends_eV": {"r²SCAN": [0.2, 0.21]}, "top_over_the_lowest_form_eV": {"r²SCAN": 0.21}}], "lowest_route_in_any_direction": {"hops_in_a_repeat": 2, "repeat_A": 2.53, "highest_hop": 1, "migration_barrier_eV": {"r²SCAN": 0.21, "PBEsol": 0.21, "RPBE": 0.16}}}], "at_the_interface": [{"defect": "F on a site", "searched": {"PET-MAD": {"starts": 20, "forms": 4}, "r²SCAN": {"forms": 1}}, "forms": [{"form": "A", "F": {"height_A": -1.43, "neighbours_A": {"Cu": [2.08, 2.15, 2.25, 2.38, 2.47, 2.52]}, "next_atom_beyond_those_A": 2.71, "Voronoi_volume_A3": 11.1, "from_the_nearest_Cu_site_A": 0.72, "Bader_charge_e": -0.75}, "over_the_lowest_form_eV": {"r²SCAN": 0.0}}], "lowest_form_over_the_lowest_state_of_F_here_eV": {"r²SCAN": 0.0, "PBEsol": 0.0, "RPBE": 0.0}}, {"defect": "F in place of Cu, with one Cu vacancy", "searched": {"PET-MAD": {"starts": 96, "forms": 53, "paths": 90}, "r²SCAN": {"forms": 10, "paths": 6, "further_tops_looked_at": 3}}, "forms": [{"form": "A", "F": {"height_A": -1.36, "neighbours_A": {"Cu": [2.04, 2.06, 2.11]}, "next_atom_beyond_those_A": 2.53, "Voronoi_volume_A3": 12.3, "from_the_nearest_Cu_site_A": 0.9, "Bader_charge_e": -0.74}, "emptiest_Cu_site_before_it_was_emptied": {"height_A": -0.77, "neighbours_A": {"N": [2.13, 2.14]}, "next_atom_beyond_those_A": 2.48, "Voronoi_volume_A3": 10.9}, "nearest_atom_to_that_site_now_A": 2.05, "F_to_that_A": 2.05, "over_the_lowest_form_eV": {"r²SCAN": 0.0}}, {"form": "B", "F": {"height_A": -1.36, "neighbours_A": {"Cu": [2.0, 2.1]}, "next_atom_beyond_those_A": 2.34, "Voronoi_volume_A3": 12.2, "from_the_nearest_Cu_site_A": 0.82, "Bader_charge_e": -0.74}, "emptiest_Cu_site_before_it_was_emptied": {"height_A": -0.77, "neighbours_A": {"N": [2.13, 2.14]}, "next_atom_beyond_those_A": 2.48, "Voronoi_volume_A3": 10.9}, "nearest_atom_to_that_site_now_A": 2.12, "F_to_that_A": 2.12, "over_the_lowest_form_eV": {"r²SCAN": 0.02}}, {"form": "C", "F": {"height_A": -1.39, "neighbours_A": {"Cu": [2.0, 2.21, 2.24, 2.29, 2.44], "N": [2.57]}, "next_atom_beyond_those_A": 2.9, "Voronoi_volume_A3": 12.3, "from_the_nearest_Cu_site_A": 0.77, "Bader_charge_e": -0.74}, "emptiest_Cu_site_before_it_was_emptied": {"height_A": -0.77, "neighbours_A": {"N": [2.13, 2.14]}, "next_atom_beyond_those_A": 2.48, "Voronoi_volume_A3": 10.9}, "nearest_atom_to_that_site_now_A": 2.17, "F_to_that_A": 2.17, "over_the_lowest_form_eV": {"r²SCAN": 0.04}}, {"form": "D", "F": {"height_A": -1.37, "neighbours_A": {"Cu": [2.01, 2.1, 2.16]}, "next_atom_beyond_those_A": 2.39, "Voronoi_volume_A3": 12.6, "from_the_nearest_Cu_site_A": 0.86, "Bader_charge_e": -0.74}, "emptiest_Cu_site_before_it_was_emptied": {"height_A": -0.77, "neighbours_A": {"N": [2.13, 2.14]}, "next_atom_beyond_those_A": 2.48, "Voronoi_volume_A3": 10.9}, "nearest_atom_to_that_site_now_A": 2.05, "F_to_that_A": 2.05, "over_the_lowest_form_eV": {"r²SCAN": 0.05}}, {"form": "E", "F": {"height_A": -1.27, "neighbours_A": {"Cu": [1.96, 2.09, 2.16]}, "next_atom_beyond_those_A": 2.43, "Voronoi_volume_A3": 12.4, "from_the_nearest_Cu_site_A": 1.33, "Bader_charge_e": -0.74}, "emptiest_Cu_site_before_it_was_emptied": {"height_A": -0.98, "neighbours_A": {"N": [1.88], "Cu": [2.42, 2.42, 2.42, 2.48, 2.48, 2.48, 2.59, 2.59, 2.59]}, "next_atom_beyond_those_A": 3.41, "Voronoi_volume_A3": 10.5}, "nearest_atom_to_that_site_now_A": 1.38, "F_to_that_A": 1.38, "over_the_lowest_form_eV": {"r²SCAN": 0.05}}], "lowest_form_over_the_lowest_state_of_F_here_eV": {"r²SCAN": 0.31, "PBEsol": 0.42, "RPBE": 0.08}, "main_hops": [{"hop": 1, "between_forms": ["D", "A"], "atoms_that_move_A": [["Cu", 2.2], ["F", 1.07]], "F_at_the_top": {"height_A": -1.38, "neighbours_A": {"Cu": [2.06, 2.15, 2.19, 2.27, 2.43, 2.59]}, "next_atom_beyond_those_A": 2.68, "Voronoi_volume_A3": 11.3, "Bader_charge_e": -0.75}, "top_over_its_two_ends_eV": {"r²SCAN": [0.34, 0.38]}, "top_over_the_lowest_form_eV": {"r²SCAN": 0.38}}, {"hop": 2, "between_forms": ["E", "B"], "atoms_that_move_A": [["Cu", 2.27], ["F", 0.83]], "F_at_the_top": {"height_A": -1.35, "neighbours_A": {"Cu": [2.02, 2.05, 2.19, 2.27]}, "next_atom_beyond_those_A": 2.58, "Voronoi_volume_A3": 11.2, "Bader_charge_e": -0.75}, "top_over_its_two_ends_eV": {"r²SCAN": [0.36, 0.4]}, "top_over_the_lowest_form_eV": {"r²SCAN": 0.41}}, {"hop": 3, "between_forms": ["E", "A"], "atoms_that_move_A": [["Cu", 2.4]], "Cu_at_the_top": {"height_A": -0.69, "neighbours_A": {"N": [1.95], "F": [2.06]}, "next_atom_beyond_those_A": 2.39, "Voronoi_volume_A3": 12.4, "Bader_charge_e": 0.6}, "top_over_its_two_ends_eV": {"r²SCAN": [0.44, 0.49]}, "top_over_the_lowest_form_eV": {"r²SCAN": 0.49}}], "lowest_route_along_[-101]": {"hops_in_a_repeat": 8, "repeat_A": {"[-101]": 2.53, "[1-21]": 4.38}, "highest_hop": 3, "migration_barrier_eV": {"r²SCAN": 0.49, "PBEsol": 0.48, "RPBE": 0.63}}, "lowest_route_along_[1-21]": {"hops_in_a_repeat": 8, "repeat_A": {"[-101]": 2.53, "[1-21]": 4.38}, "highest_hop": 3, "migration_barrier_eV": {"r²SCAN": 0.49, "PBEsol": 0.48, "RPBE": 0.63}}}, {"defect": "F as an interstitial", "searched": {"PET-MAD": {"starts": 85, "forms": 14, "paths": 142}, "r²SCAN": {"forms": 5, "paths": 4, "further_tops_looked_at": 16}}, "forms": [{"form": "A", "F": {"height_A": -1.52, "neighbours_A": {"Cu": [1.92, 2.02, 2.07, 2.17, 2.36]}, "next_atom_beyond_those_A": 2.57, "Voronoi_volume_A3": 9.7, "Bader_charge_e": -0.77}, "atoms_between_sites": ["Cu", "F"], "host_atoms_well_off_their_sites": 1, "over_the_lowest_form_eV": {"r²SCAN": 0.0}}, {"form": "B", "F": {"height_A": -1.36, "neighbours_A": {"Cu": [1.93, 1.93, 1.93, 1.97]}, "next_atom_beyond_those_A": 2.6, "Voronoi_volume_A3": 9.6, "Bader_charge_e": -0.76}, "over_the_lowest_form_eV": {"r²SCAN": 0.02}}, {"form": "C", "F": {"height_A": -1.52, "neighbours_A": {"Cu": [1.91, 1.99, 2.03, 2.18, 2.22]}, "next_atom_beyond_those_A": 2.56, "Voronoi_volume_A3": 9.3, "Bader_charge_e": -0.77}, "atoms_between_sites": ["Cu", "F"], "over_the_lowest_form_eV": {"r²SCAN": 0.03}}, {"form": "D", "F": {"height_A": -1.73, "neighbours_A": {"Cu": [2.01, 2.02, 2.02, 2.12, 2.12, 2.13]}, "next_atom_beyond_those_A": 2.59, "Voronoi_volume_A3": 8.7, "Bader_charge_e": -0.79}, "over_the_lowest_form_eV": {"r²SCAN": 0.08}}], "lowest_form_over_the_lowest_state_of_F_here_eV": {"r²SCAN": 1.39, "PBEsol": 1.39, "RPBE": 1.26}, "main_hops": [{"hop": 1, "between_forms": ["A", "B"], "atoms_that_move_A": [["F", 1.32], ["Cu", 0.81]], "F_at_the_top": {"height_A": -1.37, "neighbours_A": {"Cu": [1.93, 1.96, 1.97, 2.04]}, "next_atom_beyond_those_A": 2.56, "Voronoi_volume_A3": 9.8, "Bader_charge_e": -0.77}, "top_over_its_two_ends_eV": {"r²SCAN": [0.12, 0.1]}, "top_over_the_lowest_form_eV": {"r²SCAN": 0.12}}, {"hop": 2, "between_forms": ["A", "A"], "atoms_that_move_A": [["F", 3.49], ["Cu", 1.19], ["Cu", 1.16]], "F_at_the_top": {"height_A": -1.58, "neighbours_A": {"Cu": [1.99, 2.01, 2.07, 2.07, 2.15, 2.3]}, "next_atom_beyond_those_A": 2.71, "Voronoi_volume_A3": 9.1, "Bader_charge_e": -0.79}, "top_over_its_two_ends_eV": {"r²SCAN": [0.14, 0.14]}, "top_over_the_lowest_form_eV": {"r²SCAN": 0.14}}, {"hop": 3, "between_forms": ["B", "D"], "atoms_that_move_A": [["F", 1.42]], "F_at_the_top": {"height_A": -1.65, "neighbours_A": {"Cu": [1.93, 1.93, 1.93]}, "next_atom_beyond_those_A": 2.32, "Voronoi_volume_A3": 9.1, "Bader_charge_e": -0.78}, "top_over_its_two_ends_eV": {"r²SCAN": [0.13, 0.07]}, "top_over_the_lowest_form_eV": {"r²SCAN": 0.15}}], "lowest_route_along_[-101]": {"hops_in_a_repeat": 5, "repeat_A": {"[-101]": 2.53, "[1-21]": 4.38}, "highest_hop": 3, "migration_barrier_eV": {"r²SCAN": 0.15, "PBEsol": 0.18, "RPBE": 0.15}}, "lowest_route_along_[1-21]": {"hops_in_a_repeat": 5, "repeat_A": {"[-101]": 2.53, "[1-21]": 4.38}, "highest_hop": 3, "migration_barrier_eV": {"r²SCAN": 0.15, "PBEsol": 0.18, "RPBE": 0.15}}}], "result": {"in the perfect crystal": {"carried_in_r²SCAN_by": "F as an interstitial", "activation_energy_eV": {"r²SCAN": 1.11, "PBEsol": 1.21, "RPBE": 1.04}}, "along [-101]": {"carried_in_r²SCAN_by": "F in place of Cu, with one Cu vacancy", "activation_energy_eV": {"r²SCAN": 0.81, "PBEsol": 0.91, "RPBE": 0.71}}, "along [1-21]": {"carried_in_r²SCAN_by": "F in place of Cu, with one Cu vacancy", "activation_energy_eV": {"r²SCAN": 0.81, "PBEsol": 0.91, "RPBE": 0.71}}, "segregation_energy_eV_negative_if_bound": {"r²SCAN": -0.66, "PBEsol": -0.62, "RPBE": -0.69}, "easiest_top_over_the_lowest_state_in_the_perfect_crystal_eV": {"r²SCAN": 0.15, "PBEsol": 0.28, "RPBE": 0.02}, "easiest_direction_less_the_perfect_crystal_eV": {"r²SCAN": -0.3, "PBEsol": -0.3, "RPBE": -0.33}, "agreement": "The methods agree on the sign. In r²SCAN, PBEsol and RPBE the activation energy is lower along the interface. They span 0.03 eV, or 9% of the largest.", "with_the_segregation_energy_counted": {"about": "That difference plus the segregation energy is the change in the activation energy of the flux of F, while it's dilute and in equilibrium with the perfect crystal. A strongly bound one soon fills its sites, and then gains less.", "easiest_direction_less_the_perfect_crystal_eV": {"r²SCAN": -0.96, "PBEsol": -0.93, "RPBE": -1.01}, "agreement": "The methods agree on the sign. In r²SCAN, PBEsol and RPBE that flux has a lower activation energy along the interface. They span 0.08 eV, or 8% of the largest."}, "log10_rates": {"about": "The common logarithm of (kT/h) exp(−E/kT), per second, with that activation energy as E. The prefactor is assumed, and entropies and correlation are left out, so it may be off by a few powers of ten.", "at_100_C": {"easiest direction": {"r²SCAN": 2.0, "PBEsol": 0.6, "RPBE": 3.3, "spread": 2.7}, "perfect crystal": {"r²SCAN": -2.1, "PBEsol": -3.5, "RPBE": -1.2, "spread": 2.3}}, "at_400_C": {"easiest direction": {"r²SCAN": 7.1, "PBEsol": 6.3, "RPBE": 7.8, "spread": 1.5}, "perfect crystal": {"r²SCAN": 4.8, "PBEsol": 4.1, "RPBE": 5.4, "spread": 1.3}}}}, "structures": {"of": "F in place of Cu, with one Cu vacancy, at the interface, relaxed in r²SCAN", "cell_A": [[7.5849, 4.3791, 0.0], [-7.5849, 4.3791, 0.0], [0.0, 0.0, 23.9352]], "interface_at_z_A": 11.97, "symbols": "Ta Ta Ta N N N Ta Ta Ta N N N Ta Ta Ta N N N Cu Cu Cu Cu Cu Cu Cu Cu Cu Cu Cu Cu N N N Ta Ta Ta N N N Ta Ta Ta N N N N N N Ta Ta Ta N N N Ta Ta Ta N N N N N N Ta Ta Ta N N N Ta Ta Ta N N N Cu Cu Cu Cu Cu Cu Cu Cu Cu Cu Cu Cu Cu Cu Cu Cu Cu Cu Cu Cu Cu Cu Cu Cu Cu Cu Cu Cu Cu Cu Cu Cu Cu Cu Cu Cu Cu Cu Cu Cu Cu Cu Cu Cu Cu Cu Cu Cu Cu Cu Cu Cu Cu Cu Cu Cu Cu Cu Cu Cu Cu Cu Cu Cu Cu Cu Cu Cu Cu Cu F", "lowest_form_A": [[-1.68, 2.92, 19.83], [3.37, 0.01, 19.83], [0.84, 1.46, 19.83], [1.68, 2.92, 20.98], [1.68, 0.0, 21.09], [-0.84, 1.46, 21.1], [-4.21, 7.3, 19.83], [0.84, 4.39, 19.83], [-1.69, 5.84, 19.83], [-0.84, 7.3, 20.98], [-0.84, 4.38, 21.09], [-3.37, 5.84, 21.1], [0.85, 7.3, 19.83], [5.9, 4.39, 19.83], [3.37, 5.84, 19.83], [4.21, 7.3, 20.98], [4.21, 4.38, 21.09], [1.68, 5.84, 21.1], [1.68, 2.92, 22.86], [2.97, 0.68, 22.65], [0.45, 0.78, 22.65], [-0.9, 2.92, 22.65], [-0.84, 7.3, 22.86], [0.45, 5.06, 22.65], [-2.08, 5.16, 22.65], [-3.43, 7.3, 22.65], [4.21, 7.3, 22.86], [5.5, 5.06, 22.65], [2.98, 5.16, 22.65], [1.63, 7.3, 22.65], [1.69, 2.94, 12.86], [1.66, -0.03, 12.78], [-0.84, 1.48, 12.76], [-1.68, 2.92, 14.02], [3.36, 0.02, 13.98], [0.85, 1.46, 14.0], [1.69, 2.92, 15.5], [1.69, 0.0, 15.5], [-0.84, 1.46, 15.5], [3.37, 2.92, 16.92], [3.37, 0.0, 16.92], [0.84, 1.46, 16.92], [1.69, 2.92, 18.34], [1.69, 0.0, 18.34], [-0.84, 1.46, 18.34], [-0.84, 7.3, 12.88], [-0.83, 4.38, 12.78], [-3.32, 5.82, 12.84], [-4.19, 7.29, 13.96], [0.84, 4.38, 14.02], [-1.68, 5.84, 14.02], [-0.85, 7.3, 15.52], [-0.84, 4.38, 15.51], [-3.37, 5.84, 15.51], [0.84, 7.3, 16.93], [0.84, 4.38, 16.93], [-1.69, 5.84, 16.93], [-0.84, 7.3, 18.34], [-0.84, 4.38, 18.34], [-3.37, 5.84, 18.34], [4.22, 7.31, 12.87], [4.2, 4.42, 12.76], [1.68, 5.85, 12.78], [0.85, 7.29, 14.03], [5.9, 4.38, 14.0], [3.37, 5.84, 14.02], [4.22, 7.3, 15.51], [4.22, 4.38, 15.5], [1.69, 5.84, 15.51], [5.9, 7.3, 16.92], [5.9, 4.38, 16.92], [3.37, 5.84, 16.92], [4.21, 7.3, 18.34], [4.21, 4.38, 18.34], [1.69, 5.84, 18.34], [2.95, 2.17, 0.84], [4.22, 0.02, 0.84], [1.68, 0.01, 0.78], [0.39, 2.2, 0.84], [-0.86, 1.47, 2.91], [-2.11, 3.66, 2.89], [0.4, 3.67, 2.88], [1.67, 1.47, 2.88], [0.41, 0.75, 4.95], [-0.86, 2.94, 4.96], [1.67, 2.94, 4.94], [2.94, 0.75, 4.95], [1.67, 0.02, 7.0], [0.39, 2.22, 7.01], [2.94, 2.22, 7.0], [4.19, 0.02, 7.01], [0.38, 3.68, 9.09], [1.61, 1.49, 8.98], [-0.87, 1.48, 9.17], [-2.13, 3.7, 9.09], [1.7, 2.96, 10.99], [0.42, 0.77, 11.23], [-0.95, 2.95, 11.21], [0.42, 6.55, 0.84], [1.69, 4.4, 0.84], [-0.85, 4.39, 0.77], [-2.13, 6.58, 0.84], [-3.38, 5.85, 2.91], [-4.64, 8.04, 2.88], [-2.12, 8.05, 2.89], [-0.86, 5.85, 2.89], [-2.12, 5.13, 4.96], [-3.38, 7.32, 4.95], [-0.85, 7.32, 4.96], [0.4, 5.13, 4.96], [-0.86, 4.4, 7.01], [-2.12, 6.6, 7.02], [0.42, 6.58, 7.04], [1.66, 4.41, 7.02], [-2.14, 8.06, 9.07], [-0.86, 5.84, 9.1], [-3.34, 5.89, 9.04], [-4.65, 8.12, 9.03], [-0.86, 7.3, 11.0], [0.42, 5.06, 11.22], [-2.23, 5.26, 11.24], [5.48, 6.56, 0.84], [6.75, 4.4, 0.84], [4.21, 4.39, 0.78], [2.92, 6.58, 0.84], [1.68, 5.85, 2.91], [0.42, 8.04, 2.89], [2.94, 8.04, 2.88], [4.2, 5.84, 2.89], [2.94, 5.12, 4.96], [1.67, 7.32, 4.96], [4.2, 7.32, 4.96], [5.47, 5.13, 4.96], [4.21, 4.41, 7.01], [2.93, 6.57, 7.02], [5.47, 6.59, 7.04], [6.74, 4.41, 7.03], [2.91, 8.02, 9.04], [4.22, 5.85, 9.11], [1.66, 5.87, 9.19], [0.42, 8.07, 9.1], [4.15, 7.36, 11.0], [5.44, 5.01, 11.22], [2.98, 5.12, 11.23], [1.64, 7.35, 11.24], [2.96, 1.37, 10.61]], "top_of_the_easiest_route_A": [[-1.68, 2.92, 19.83], [3.37, 0.01, 19.83], [0.84, 1.46, 19.83], [1.68, 2.92, 20.98], [1.68, 0.0, 21.09], [-0.84, 1.46, 21.1], [-4.21, 7.3, 19.83], [0.84, 4.39, 19.83], [-1.69, 5.84, 19.83], [-0.84, 7.3, 20.98], [-0.84, 4.38, 21.09], [-3.37, 5.84, 21.1], [0.85, 7.3, 19.83], [5.9, 4.39, 19.83], [3.37, 5.84, 19.83], [4.21, 7.3, 20.98], [4.21, 4.38, 21.09], [1.68, 5.84, 21.1], [1.68, 2.92, 22.86], [2.97, 0.68, 22.65], [0.45, 0.78, 22.65], [-0.9, 2.92, 22.65], [-0.84, 7.3, 22.86], [0.45, 5.06, 22.65], [-2.08, 5.16, 22.65], [-3.43, 7.3, 22.65], [4.21, 7.3, 22.86], [5.5, 5.06, 22.65], [2.98, 5.16, 22.65], [1.63, 7.3, 22.65], [1.71, 2.92, 12.83], [1.64, -0.04, 12.78], [-0.83, 1.48, 12.75], [-1.69, 2.92, 14.02], [3.35, 0.02, 13.98], [0.85, 1.46, 13.99], [1.69, 2.92, 15.5], [1.68, -0.0, 15.5], [-0.84, 1.46, 15.5], [3.37, 2.92, 16.92], [3.37, -0.0, 16.92], [0.84, 1.46, 16.92], [1.68, 2.92, 18.34], [1.68, 0.0, 18.34], [-0.84, 1.46, 18.34], [-0.85, 7.3, 12.87], [-0.83, 4.38, 12.76], [-3.35, 5.84, 12.8], [-4.2, 7.3, 14.0], [0.85, 4.36, 14.01], [-1.69, 5.83, 14.01], [-0.85, 7.3, 15.51], [-0.84, 4.38, 15.5], [-3.37, 5.84, 15.5], [0.84, 7.3, 16.92], [0.84, 4.38, 16.92], [-1.69, 5.84, 16.92], [-0.84, 7.3, 18.34], [-0.84, 4.38, 18.34], [-3.37, 5.84, 18.34], [4.21, 7.31, 12.86], [4.2, 4.42, 12.76], [1.68, 5.84, 12.77], [0.84, 7.29, 14.03], [5.89, 4.38, 14.0], [3.37, 5.84, 14.02], [4.22, 7.3, 15.51], [4.21, 4.38, 15.5], [1.68, 5.83, 15.51], [5.9, 7.3, 16.92], [5.9, 4.38, 16.92], [3.37, 5.84, 16.92], [4.21, 7.3, 18.34], [4.21, 4.38, 18.34], [1.68, 5.84, 18.34], [2.96, 2.18, 0.85], [4.23, 0.02, 0.84], [1.68, 0.01, 0.78], [0.4, 2.2, 0.85], [-0.85, 1.48, 2.91], [-2.1, 3.67, 2.89], [0.42, 3.67, 2.9], [1.68, 1.47, 2.9], [0.42, 0.76, 4.96], [-0.84, 2.95, 4.97], [1.69, 2.95, 4.97], [2.95, 0.76, 4.96], [1.69, 0.04, 7.01], [0.41, 2.23, 7.04], [2.96, 2.23, 7.03], [4.23, 0.04, 7.03], [0.43, 3.67, 9.16], [1.64, 1.56, 9.04], [-0.85, 1.49, 9.18], [-2.08, 3.72, 9.1], [0.46, 0.82, 11.24], [-0.95, 2.95, 11.22], [0.43, 6.56, 0.84], [1.7, 4.4, 0.84], [-0.84, 4.39, 0.78], [-2.13, 6.58, 0.85], [-3.37, 5.86, 2.91], [-4.63, 8.04, 2.9], [-2.11, 8.05, 2.89], [-0.84, 5.85, 2.89], [-2.1, 5.14, 4.96], [-3.36, 7.33, 4.96], [-0.84, 7.33, 4.96], [0.43, 5.14, 4.97], [-0.83, 4.41, 7.03], [-2.08, 6.6, 7.03], [0.44, 6.6, 7.05], [1.68, 4.42, 7.05], [-2.12, 8.06, 9.08], [-0.82, 5.84, 9.12], [-3.3, 5.94, 9.08], [-4.63, 8.12, 9.08], [-0.83, 7.33, 11.0], [0.5, 5.0, 11.24], [-2.14, 5.28, 11.25], [-4.7, 7.09, 11.28], [5.48, 6.56, 0.84], [6.76, 4.4, 0.84], [4.21, 4.39, 0.78], [2.93, 6.58, 0.84], [1.68, 5.86, 2.91], [0.43, 8.05, 2.89], [2.94, 8.05, 2.89], [4.21, 5.85, 2.89], [2.95, 5.13, 4.97], [1.69, 7.33, 4.96], [4.22, 7.32, 4.96], [5.48, 5.14, 4.96], [4.22, 4.42, 7.02], [2.95, 6.59, 7.02], [5.48, 6.6, 7.04], [6.74, 4.42, 7.03], [2.94, 8.0, 9.01], [4.24, 5.86, 9.1], [1.68, 5.88, 9.18], [0.43, 8.09, 9.09], [4.18, 7.36, 11.0], [5.47, 5.03, 11.22], [3.01, 5.16, 11.21], [1.62, 7.32, 11.25], [2.89, 0.78, 10.55]]}, "notes_on_the_results": {"doubts": ["For F as an interstitial, at the interface: its lowest form also has Cu of the clean cell over 0.7 Å from any site, as when the guest pushes an atom aside or takes its place, or the other material flexes."]}, "run_times": ["search for forms and paths on the learned potential PET-MAD, 23 runs (107 to 148 atoms): 2 to 386 s each on 8 vCPUs (AMD EPYC, Intel Xeon).", "search for forms and paths on the learned potential PET-MAD, 2 runs (146 to 148 atoms): 1,192 to 1,651 s each on 16 vCPUs (AMD EPYC).", "force constants on the learned potential PET-MAD, from which DFT's optimiser starts, 11 runs (146 to 148 atoms): 45 to 183 s each on 8 vCPUs (AMD EPYC, Intel Xeon).", "r²SCAN relaxations of forms, paths and saddles in the DFT code, 17 runs (146 to 148 atoms): 13 to 211 s each on one H100.", "r²SCAN single point, with a search for lower electronic states, in the DFT code, 24 runs (107 to 148 atoms): 37 to 106 s each on one H100.", "PBEsol stresses of the perfect crystal, for its lattice, in the DFT code (1 atoms): 4 s on 16 vCPUs (AMD EPYC).", "PBEsol single point, with a search for lower electronic states, in the DFT code, 15 runs (107 to 148 atoms): 23 to 37 s each on one H100.", "RPBE stresses of the perfect crystal, for its lattice, in the DFT code (1 atoms): 5 s on 16 vCPUs (AMD EPYC).", "RPBE single point, with a search for lower electronic states, in the DFT code, 15 runs (107 to 148 atoms): 25 to 46 s each on one H100.", "r²SCAN relaxations of forms, paths and saddles in the DFT code, 7 runs (107 to 109 atoms): 217 to 659 s each on 8 vCPUs (AMD EPYC 9755, Intel Xeon).", "r²SCAN single point, with a search for lower electronic states, in the DFT code (108 atoms): 474 s on 16 vCPUs (AMD EPYC).", "PBEsol single point, with a search for lower electronic states, in the DFT code (108 atoms): 281 s on 16 vCPUs (AMD EPYC).", "RPBE single point, with a search for lower electronic states, in the DFT code (108 atoms): 298 s on 16 vCPUs (AMD EPYC)."]}